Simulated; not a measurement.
{"series": "Adsorption of substituted benzenes on hydroxylated monoclinic HfO₂(-111), with 2.3 terminal OH and 2.3 bridging OH per nm²", "what_changes": "the substituent", "about": "These values are gathered from the members' own records, and the series may have further members that aren't given here. A pair of members is compared in the methods that have both. The methods disagree on it if two put it in opposite orders, each by more than any stated margin, and it's otherwise too close to tell if one is within that margin. Signs are counted likewise. A percentage is null where the mean size is within the margin. Agreement between methods doesn't show that they're right.", "quantities": [{"quantity": "adsorption energy, in eV", "methods_and_checks": ["Plane-wave PAW DFT, with one adsorbate in a periodic slab's cell. A learned potential proposed the poses, r²SCAN+rVV10 relaxed the best, and the other functionals took its lowest structure, which they relaxed again on metals and left as it was elsewhere, so another form may be lower in them. Each value is for the lowest structure found in which the adsorbate stays whole, counted from the clean slab and the free adsorbate, and is negative for binding. A member that reacted in every start, or in effect in its lowest structure, is missing. Reactions weren't searched for and no barrier was calculated, so a member with no remark on a lower product may be only metastable too. Members can also differ in their cell, as each one's coverage shows, and unlike surfaces in their slab's thickness and in how fully they're ended."], "members": [{"member": "C6H6", "note": "0.8 per nm²; C partly bonded to the surface's Hf at 3.07 Å; its class is unchecked against measurements", "r²SCAN+rVV10": -0.72, "rev-vdW-DF2": -0.53, "RPBE-D3": -0.64, "HSE06-D3": -0.82, "ωB97M-V": -0.77}, {"member": "aniline", "note": "0.8 per nm²; N bonded to the surface's Hf at 2.41 Å, hydrogen-bonded; its class is unchecked against measurements", "r²SCAN+rVV10": -1.69, "rev-vdW-DF2": -1.47, "RPBE-D3": -1.49, "HSE06-D3": -1.76, "ωB97M-V": -1.82}, {"member": "PhSH", "note": "0.8 per nm²; S bonded to the surface's Hf at 2.88 Å, hydrogen-bonded; its class is unchecked against measurements", "r²SCAN+rVV10": -1.34, "rev-vdW-DF2": -1.11, "RPBE-D3": -1.16, "HSE06-D3": -1.5, "ωB97M-V": -1.37}, {"member": "benzaldehyde", "note": "0.8 per nm²; O bonded to the surface's Hf at 2.28 Å; its class is unchecked against measurements", "r²SCAN+rVV10": -1.47, "rev-vdW-DF2": -1.2, "RPBE-D3": -1.12, "HSE06-D3": -1.48, "ωB97M-V": -1.49}], "agreement": {"margin": 0.05, "all methods": {"on_each_member's_sign": {"agree": 4, "disagree": 0}, "on_each_pair's_order": {"agree": 5, "disagree": 0, "too_close_to_tell": 1}}, "rev-vdW-DF2 against r²SCAN+rVV10": {"on_each_member's_sign": {"agree": 4, "disagree": 0}, "on_each_pair's_order": {"agree": 6, "disagree": 0}, "mean_difference": 0.227, "mean_absolute_difference_as_percent_of_the_mean_size": 17.4, "mean_absolute_difference_in_changes_between_members_as_percent_of_their_mean_size": 8.2}, "RPBE-D3 against r²SCAN+rVV10": {"on_each_member's_sign": {"agree": 4, "disagree": 0}, "on_each_pair's_order": {"agree": 5, "disagree": 0, "too_close_to_tell": 1}, "mean_difference": 0.202, "mean_absolute_difference_as_percent_of_the_mean_size": 15.5, "mean_absolute_difference_in_changes_between_members_as_percent_of_their_mean_size": 27.3}, "HSE06-D3 against r²SCAN+rVV10": {"on_each_member's_sign": {"agree": 4, "disagree": 0}, "on_each_pair's_order": {"agree": 5, "disagree": 0, "too_close_to_tell": 1}, "mean_difference": -0.085, "mean_absolute_difference_as_percent_of_the_mean_size": 6.5, "mean_absolute_difference_in_changes_between_members_as_percent_of_their_mean_size": 15.8}, "ωB97M-V against r²SCAN+rVV10": {"on_each_member's_sign": {"agree": 4, "disagree": 0}, "on_each_pair's_order": {"agree": 6, "disagree": 0}, "mean_difference": -0.0575, "mean_absolute_difference_as_percent_of_the_mean_size": 4.4, "mean_absolute_difference_in_changes_between_members_as_percent_of_their_mean_size": 11.5}}}]}